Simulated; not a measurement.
{"property": "structure and energy of a dislocation's core", "host": "GaP", "host_structure": "zinc-blende", "dislocation": "30° Shockley partial", "burgers_vector": "1/6⟨112⟩, 2.23 Å long", "line": "⟨110⟩", "glide_plane": "{111}", "form": "glide set, with its core atoms paired along the line", "series": "The 30° Shockley partial by host and by form, and the dislocations of GaP.", "cell": "A periodic cell of 288 atoms, 7.7 Å long along the line, has two straight dislocations of opposite sign, joined by a ribbon of intrinsic stacking fault. Each lies 19 Å from the nearest other, and the cell was strained to cancel its mean stress, except along the line. The two cores are chemically unlike, and can carry opposite charges, which shifts each one's electrostatic potential.", "method": "Plane-wave PAW DFT, at 0 K, with no vibrations or spin–orbit coupling. Every run has a cutoff of 330 eV (the middle of its fade, and below the program's default for many elements) and Gaussian smearing of 0.01 eV. r²SCAN relaxed the structures, at its own lattice. The values in HSE06 and a dielectric-dependent r²SCAN hybrid (10.7% exact exchange, which is 1/ε∞ in r²SCAN) are single points on those. Each supercell's energy follows the DFT code's search for lower electronic states, magnetic ones included. Forces are under 0.005 eV/Å on a 1×1×2 k-mesh that is shifted by a quarter step. The final energies and bands are on Γ-centred meshes, of 1×1×6 in r²SCAN, and 1×1×4 in HSE06 and the dielectric-dependent r²SCAN hybrid.", "search": "Classical potentials, fitted to other crystals of this sort or to this one, relaxed 693 starts from elasticity, some after heating. DFT relaxed 3 of their low or well-known forms. The learned potential PET-MAD then relaxed 320 random leaps from the lowest, and DFT relaxed 2 of its other forms. Only neutral, stoichiometric cells of this period were tried.", "definition": "Energies are for each Å of one dislocation, as the mean of the two. The excess is over the same atoms in the perfect crystal, and depends on this cell. The core's energy is that less the array's anisotropic elastic energy and the fault's, such that a lone dipole of width d along x has 2 E_core + 2 K ln(d/b) + γd. So it depends on the choice of b as the core's radius. The excess volume is the cell's over the crystal's for the same atoms, at the crystal's length along the line. Forms are compared by the core's energy, with r²SCAN's elastic and fault energies in every method.", "known_errors": "This kind of calculation missed its check against measurements. Only 4 of 11 HSE06 level depths were within a factor of 1.5 (median error 61%), and those of partials in CdTe, ZnSe and GaN, which charge each other in these cells, were 680–850% too deep. r²SCAN matched 9 of 11 imaged forms, no better than guessing, missing AlN's edge and GaN's mixed core. Two spacings in CdTe were 1% and 11% too wide. Energies and bond lengths are unchecked. For the lowest forms of 12 partials and Lomer dislocations, a cell with 1.8 times the atoms changed the core's energy by 0.005 eV/Å (2%) on average, and the array's HSE06 gap by 0.05 eV (5%). Split and metallic cores can change several times as much. In 19 random cases, twice as many leaps from another seed found a lower form twice, by up to 0.015 eV/Å (4%), and once missed the first search's, by 0.07 eV/Å (12%). In 58 tests of r²SCAN, PBEsol and RPBE on small cells, these settings gave forces within 0.5% of those at 600 eV with the default cores.", "excess_energy_eV_per_ang": {"r²SCAN": 0.45, "HSE06": 0.44, "dielectric-dependent r²SCAN hybrid": 0.464}, "in_r²SCAN": {"core_energy_eV_per_ang": 0.165, "elastic_energy_eV_per_ang": 0.258, "prefactor_K_eV_per_ang": 0.147, "fault_energy_mJ_per_m2": 47, "excess_volume_ang3_per_ang": 1.4, "crystal": {"lattice_ang": {"a": 5.452}, "stiffness_GPa": {"C11": 142, "C12": 61, "C44": 73}}}, "forms": {"energy_over_r²SCAN's_lowest_form_eV_per_ang": {"glide set, with its core atoms paired along the line": {"r²SCAN": 0.0, "HSE06": 0.0, "dielectric-dependent r²SCAN hybrid": 0.0}, "another bonding, which relaxed from the start 'shuffle set, without the glide set's core column'": {"r²SCAN": 0.422, "HSE06": 0.433, "dielectric-dependent r²SCAN hybrid": 0.437}}, "agreement": "No method puts another form more than 0.005 eV/Å below r²SCAN's lowest.", "caution": "Some of these results are doubtful; see the notes after them.", "starts_that_gave_no_form_of_their_own": {"glide set, unreconstructed": "It became like the form: glide set, with its core atoms paired along the line."}, "notes_on_the_results": {"caution": ["The forms' two cores ended from 19 to 23 Å apart along x. The elastic term makes up for that only roughly: one 60° core of Si differed by 0.06 eV/Å (18%) between 17 and 21 Å."]}}, "Kohn_Sham_levels": {"about": "In eV above the perfect crystal's valence edge, as the potential at the atoms farthest from the cores places it, and at the mesh's k-points. Each lowest_empty_level includes any fall that r²SCAN finds on a mesh with 3×3 points across the line, which catches valleys away from Γ. They include the shifts from the array's strain and its fault. Where has_gap is false, bands overlap or are partly filled. bands has up to four filled and four empty ones that reach into the gap (in a magnetic cell each is one spin's), each as its lowest and highest level, its filling, and at its end nearest mid-gap its shares within 2.3 bonds of the Ga core and the P core (where an even spread gives 0.11).", "r²SCAN": {"crystal's_gap": 1.85, "highest_filled_level": 0.29, "lowest_empty_level": 1.47, "has_gap": true}, "HSE06": {"crystal's_gap": 2.23, "highest_filled_level": 0.36, "lowest_empty_level": 1.96, "has_gap": true, "bands": [[-0.22, 0.06, 1.0, 0.23, 0.04], [0.13, 0.36, 1.0, 0.91, 0.0], [1.96, 2.06, 0.0, 0.0, 0.81], [2.09, 2.68, 0.0, 0.01, 0.52]]}, "dielectric-dependent r²SCAN hybrid": {"crystal's_gap": 2.35, "highest_filled_level": 0.33, "lowest_empty_level": 1.99, "has_gap": true}}, "structure_in_r²SCAN": {"about": "z is along the line, and y normal to {111}. The atoms nearest to a core are given as element, x, y and z in Å from its middle, and Löwdin charge in e (less the cell's mean). Atoms count as bonded within 1.2 times the crystal's bond, and like ones that share no unlike neighbour within 1.22 times their covalent radii's sum and 1.4 bonds (1.5 if both lack a neighbour). A core is named after the element of most of its oddly bonded atoms.", "cell_ang": [[20.62, -18.91, 0.93], [19.55, 18.91, -0.82], [0.0, 0.0, 7.71]], "Ga core": {"period_ang": 7.71, "in_7.71_ang_of_line": {"rings_of_3_4_5_or_7_atoms": {"5": 3}, "atoms_without_their_four_usual_neighbours": {"Ga bonded to 1 Ga and 3 P": 2}}, "shortest_and_longest_bonds_ang": {"Ga–P": [2.32, 2.46], "Ga–Ga": [2.48, 2.48]}, "least_and_greatest_bond_angle_deg": [88, 128], "least_and_greatest_Voronoi_volume_percent_over_the_crystal's": [-4.7, 8.5], "atoms": ["Ga 0.05 0.75 2.13 -0.02", "Ga 0.12 0.75 4.61 -0.01", "P -1.83 -0.22 5.61 -0.11", "P 1.97 -0.23 1.11 -0.12", "P -2.01 -0.27 1.77 -0.10", "P 2.17 -0.29 4.96 -0.11", "P 0.09 2.99 5.31 -0.10", "P 0.06 3.01 1.49 -0.10", "Ga -1.66 -2.55 5.97 0.12", "Ga -3.02 0.54 7.50 0.11", "Ga -1.69 -2.59 2.12 0.12", "Ga -3.09 0.50 3.71 0.11", "Ga 1.80 -2.58 0.71 0.13", "Ga 1.84 -2.61 4.55 0.12", "Ga 3.16 0.54 6.93 0.12", "Ga 3.25 0.49 3.01 0.12", "P -0.45 -3.32 4.12 -0.12", "P -0.47 -3.32 0.27 -0.11", "Ga -1.00 3.72 7.27 0.10", "Ga -1.01 3.82 3.43 0.10", "P -3.17 2.88 3.58 -0.11", "P -3.19 2.90 7.43 -0.10", "Ga 2.27 3.73 1.33 0.11", "Ga 2.29 3.73 5.16 0.11", "P 3.35 2.88 3.21 -0.11", "P 3.34 2.91 7.08 -0.11"]}, "P core": {"period_ang": 7.71, "in_7.71_ang_of_line": {"rings_of_3_4_5_or_7_atoms": {"5": 3}, "atoms_without_their_four_usual_neighbours": {"P bonded to 3 Ga and 1 P": 2}}, "shortest_and_longest_bonds_ang": {"Ga–P": [2.31, 2.46], "P–P": [2.26, 2.26]}, "least_and_greatest_bond_angle_deg": [90, 126], "least_and_greatest_Voronoi_volume_percent_over_the_crystal's": [-5.2, 9.5], "atoms": ["P -0.17 -0.79 1.62 0.01", "P -0.23 -0.78 7.06 0.00", "Ga 1.79 0.18 6.04 0.12", "Ga 1.92 0.19 1.99 0.09", "Ga -2.17 0.21 2.63 0.12", "Ga -2.30 0.22 6.68 0.10", "P 2.85 -0.60 4.04 -0.10", "P 1.56 2.49 5.50 -0.12", "P 1.60 2.51 1.62 -0.11", "Ga -0.22 -3.07 6.38 0.09", "Ga -0.19 -3.08 2.31 0.10", "P -1.88 2.52 3.13 -0.12", "P 3.09 -0.63 0.14 -0.10", "P -1.92 2.55 7.01 -0.12", "P -3.19 -0.61 4.63 -0.11", "Ga 0.40 3.26 3.48 0.12", "Ga 0.37 3.28 7.35 0.12", "P -3.47 -0.60 0.82 -0.11", "P 0.84 -3.70 4.33 -0.10", "P 0.96 -3.93 0.46 -0.10", "Ga 3.06 -2.96 4.14 0.10", "Ga 3.11 -2.99 0.28 0.10"]}}, "run_times": ["r²SCAN relaxations of a clean dipole's atoms and cell, in the DFT code, 4 runs (284 to 288 atoms): 629 to 1,264 s each on 16 vCPUs (AMD EPYC).", "r²SCAN band edges of a clean dipole, in the DFT code, 2 runs (288 atoms): 71 to 114 s each on 16 vCPUs (AMD EPYC).", "r²SCAN band edges of a clean dipole, in the DFT code (288 atoms): 37 s on one H100.", "r²SCAN single point of a clean dipole, with a search for lower electronic states, in the DFT code (288 atoms): 23 s on one H100.", "HSE06 single point of a clean dipole, with a search for lower electronic states, in the DFT code (288 atoms): 41 s on one H200.", "dielectric-dependent r²SCAN hybrid single point of a clean dipole, with a search for lower electronic states, in the DFT code (288 atoms): 55 s on one H200.", "r²SCAN relaxations of the stacking fault alone, in the DFT code (12 atoms): 60 s on 8 vCPUs (AMD EPYC).", "a search for other forms of the cores, with the learned potential PET-MAD, 2 runs (284 to 288 atoms): 454 to 475 s each on 16 vCPUs (AMD EPYC, Intel Xeon).", "r²SCAN single point of the perfect supercell, with a search for lower electronic states, in the DFT code (288 atoms): 22 s on one H200.", "HSE06 single point of the perfect supercell, with a search for lower electronic states, in the DFT code (288 atoms): 38 s on one H100.", "dielectric-dependent r²SCAN hybrid single point of the perfect supercell, with a search for lower electronic states, in the DFT code (288 atoms): 58 s on one H200."]}